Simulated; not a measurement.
{"material": "amorphous Mg₅₇Si₃₆Ti₇ oxynitride with 10% N", "family": "silicate, aluminate and oxynitride glasses", "design": {"Al": 0, "Mg": 57, "Sr": 0, "La": 0, "Y": 0, "Sc": 0, "Ta": 0, "Ti": 7, "nitrogen": 10}, "nominal_atomic_percent": {"Mg": 24.13, "Si": 15.24, "Ti": 2.96, "O": 51.9, "N": 5.77}, "method": "One small cell of this glass, which a learned potential quenched from the melt. r²SCAN in the DFT code relaxed the atoms without spin, in a cell whose volume the potential had set, and HSE06 was run on the result. A gap lies between a cell's highest filled and lowest empty levels at Γ, so tail and defect states count. The formation energy is from the elements' crystals and O₂ and N₂ molecules, with no correction. The quench is many orders of magnitude faster than any real melt's, and the glass has no hydrogen or pores, so a deposited film may be denser or lighter. This composition may crystallise, unmix or lose nitrogen when it is really melted.", "check_against_measurements": "None of these values has been checked against measurements.", "atoms_in_the_cell": {"Mg": 19, "N": 4, "O": 41, "Si": 12, "Ti": 2}, "shows_crystalline_order": false, "formation_energy_ev_per_atom": -2.766, "r2scan_gap_ev": 3.0, "hse06_gap_ev": 4.264, "relaxation": {"converged": true, "steps": 6, "energy_change_ev": -0.1, "largest_force_left_ev_per_angstrom": 0.034}, "structure_from_the_learned_potential": {"cubic_cell_side_angstrom": 9.795, "positions_angstrom": {"Mg": [[9.623, 5.479, 8.97], [7.559, 3.708, 5.332], [2.572, 5.135, 6.301], [0.304, 1.164, 2.918], [0.18, 0.149, 9.264], [2.111, 3.159, 8.753], [2.751, 5.188, 2.995], [0.945, 2.395, 5.316], [3.708, 1.638, 6.43], [2.732, 8.481, 2.943], [9.617, 6.767, 1.767], [5.661, 6.929, 2.659], [6.853, 1.171, 3.819], [8.763, 0.246, 6.264], [7.654, 7.874, 8.804], [6.654, 1.298, 9.279], [3.213, 7.979, 6.49], [7.921, 6.957, 4.468], [5.232, 3.635, 7.557]], "N": [[2.293, 0.938, 2.291], [9.328, 7.943, 5.418], [4.5, 6.423, 6.909], [4.999, 1.365, 2.895]], "O": [[3.044, 6.783, 1.912], [6.027, 6.71, 4.573], [7.455, 3.878, 8.276], [4.668, 8.587, 2.506], [2.281, 8.474, 4.839], [8.294, 0.509, 2.685], [1.155, 4.353, 5.289], [6.234, 6.657, 9.226], [0.219, 9.103, 7.577], [3.627, 7.203, 9.173], [7.604, 7.671, 2.577], [4.79, 4.722, 9.087], [2.017, 8.816, 0.476], [4.215, 0.519, 0.406], [0.608, 8.431, 2.906], [4.38, 9.562, 6.531], [0.806, 5.423, 2.858], [8.543, 5.137, 4.511], [8.822, 8.654, 0.492], [8.35, 5.472, 0.672], [6.363, 2.926, 0.731], [1.784, 1.394, 9.392], [8.596, 1.548, 8.913], [3.708, 5.513, 4.636], [6.816, 3.082, 3.66], [8.839, 6.746, 7.785], [2.883, 1.95, 4.728], [5.844, 4.368, 5.883], [1.608, 6.819, 7.006], [5.805, 5.161, 1.862], [6.535, 9.672, 1.037], [6.783, 9.374, 7.999], [3.186, 3.348, 7.215], [3.604, 3.441, 2.569], [8.844, 2.446, 6.43], [0.378, 0.547, 4.824], [6.884, 0.368, 5.54], [0.314, 3.72, 8.425], [0.011, 2.942, 3.577], [1.132, 6.382, 0.211], [5.576, 1.746, 7.47]], "Si": [[2.599, 0.551, 0.683], [0.697, 8.735, 4.514], [8.758, 2.894, 8.024], [3.369, 1.911, 3.188], [7.912, 9.048, 1.774], [0.163, 7.573, 6.944], [5.094, 5.757, 5.472], [4.794, 6.271, 8.54], [0.15, 4.51, 4.008], [5.077, 0.133, 1.757], [2.458, 7.211, 0.468], [5.901, 0.243, 6.833]], "Ti": [[6.758, 4.828, 0.192], [5.617, 3.348, 2.362]]}}, "structure_relaxed_by_dft": {"cubic_cell_side_angstrom": 9.795, "positions_angstrom": {"Mg": [[9.589, 5.492, 8.953], [7.57, 3.718, 5.334], [2.544, 5.146, 6.292], [0.309, 1.167, 2.908], [0.168, 0.14, 9.252], [2.106, 3.157, 8.76], [2.746, 5.168, 3.018], [0.957, 2.414, 5.281], [3.735, 1.667, 6.402], [2.717, 8.482, 2.927], [9.62, 6.771, 1.772], [5.655, 6.924, 2.679], [6.838, 1.141, 3.828], [8.78, 0.24, 6.24], [7.638, 7.862, 8.815], [6.657, 1.298, 9.288], [3.215, 7.983, 6.469], [7.913, 6.949, 4.489], [5.244, 3.65, 7.57]], "N": [[2.31, 0.924, 2.291], [9.328, 7.954, 5.411], [4.481, 6.411, 6.917], [5.017, 1.351, 2.872]], "O": [[3.017, 6.761, 1.925], [6.016, 6.73, 4.597], [7.465, 3.895, 8.316], [4.657, 8.565, 2.458], [2.276, 8.466, 4.819], [8.294, 0.506, 2.674], [1.138, 4.366, 5.269], [6.226, 6.646, 9.233], [0.239, 9.121, 7.564], [3.626, 7.199, 9.193], [7.597, 7.669, 2.574], [4.787, 4.721, 9.102], [2.008, 8.81, 0.488], [4.217, 0.527, 0.378], [0.598, 8.443, 2.892], [4.381, 9.577, 6.531], [0.804, 5.427, 2.849], [8.528, 5.133, 4.47], [8.823, 8.646, 0.493], [8.318, 5.519, 0.661], [6.374, 2.912, 0.752], [1.78, 1.385, 9.396], [8.603, 1.561, 8.944], [3.723, 5.481, 4.644], [6.835, 3.051, 3.662], [8.832, 6.771, 7.773], [2.899, 1.971, 4.713], [5.861, 4.372, 5.897], [1.605, 6.832, 7.003], [5.841, 5.144, 1.893], [6.536, 9.659, 1.021], [6.781, 9.369, 8.017], [3.178, 3.35, 7.223], [3.623, 3.435, 2.565], [8.837, 2.455, 6.458], [0.398, 0.551, 4.813], [6.887, 0.367, 5.564], [0.319, 3.728, 8.43], [0.025, 2.948, 3.56], [1.115, 6.39, 0.194], [5.591, 1.753, 7.484]], "Si": [[2.606, 0.536, 0.684], [0.699, 8.732, 4.498], [8.755, 2.906, 8.05], [3.392, 1.906, 3.178], [7.912, 9.04, 1.771], [0.166, 7.585, 6.939], [5.093, 5.749, 5.485], [4.78, 6.267, 8.546], [0.141, 4.517, 3.987], [5.074, 0.115, 1.734], [2.449, 7.197, 0.481], [5.902, 0.244, 6.854]], "Ti": [[6.734, 4.846, 0.22], [5.651, 3.332, 2.378]]}}, "run_times": ["a learned potential's quench at 7 K/ps in LAMMPS, 4 melts to a run, 4 runs (397 to 404 atoms): 4,209 to 4,216 s each on 4 vCPUs (AMD EPYC).", "a learned potential's quench of 6 small cells in LAMMPS (78 atoms): 285 s on 4 vCPUs (AMD EPYC).", "r²SCAN relaxation, 6 runs (78 to 80 atoms): 19 to 52 s each on 16 vCPUs (AMD EPYC).", "r²SCAN single point, 6 runs (78 to 80 atoms): 5 to 9 s each on 16 vCPUs (AMD EPYC).", "HSE06 single point, 6 runs (78 to 80 atoms): 14 to 37 s each on 16 vCPUs (AMD EPYC, Intel Xeon)."]}